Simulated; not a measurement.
{"formula": "Ba7In(BO3)6", "space_group": "R-3", "property": "Bader charges", "method": {"name": "r²SCAN, with Bader's analysis of the density", "program": "our DFT code", "known_error": "In our tests on over 100 crystals, our DFT code's and VASP's mean charges of an element differed by 0.01 e in the median, and by about 0.3 e at most, in perchlorates, where our DFT code's match a calculation with all the electrons."}, "notes": ["A Bader charge is not an oxidation state: in a salt it's usually smaller, and in an alloy it also counts how the atoms share the space.", "Our own script averages the atoms' charges, and gives any maximum of the density on a bond between two like atoms of a non-metal or metalloid to those atoms.", "Electrons between the atoms, as in an electride, count as an atom's unless the density has a maximum there.", "The remaining notes are on the crystal's structure and ground state.", "Without a U, r²SCAN can turn an insulating oxide or halide with moments into a metal.", "r²SCAN can give a metal moments that are too large, or that the real one lacks, and can choose the wrong order."], "caution": "The crystal's structure or ground state is in some doubt; see the notes after the results.", "values": {"mean_charges_e": {"Ba": 1.64, "In": 2.02, "B": 2.39, "O": -1.54}, "mean_basin_volumes_Å3": {"Ba": 24.1, "In": 11.7, "B": 1.7, "O": 16.2}}, "structure": {"cell": {"a": 13.118, "c": 9.694}, "sites": [["Ba", "3a", 0, 0, 0], ["Ba", "18f", 0.0413, 0.4678, 0.3038], ["In", "3b", 0, 0, 0.5], ["B", "18f", 0.0576, 0.1954, 0.2505], ["O", "18f", 0.0034, 0.2531, 0.1973], ["O", "18f", 0.0387, 0.1593, 0.3881], ["O", "18f", 0.043, 0.867, 0.1714]], "relaxed_in": "r²SCAN", "starting_structure": "a guess, made by putting other elements into another crystal's structure, and relaxing or resizing it with learned potentials"}, "ground_state": {"method": "r²SCAN", "program": "our DFT code", "energy_above_hull_meV_per_atom": 8, "magnetic_order": "ferromagnetic", "kind_of_order_is_decided_in_this_method": false}, "notes_on_the_results": {"notes": ["The remaining notes are on the crystal's structure and ground state.", "The magnetic order is undecided, since no order with opposed spins was tried.", "The ground state's Fermi level lies less than 0.1 eV below a gap of about 4.5 eV, with 1 hole between them for every 32 atoms. A functional without exact exchange, or a high symmetry, can spread out a carrier that the real crystal traps."]}, "run_times": {"this_property": ["Our DFT code, r²SCAN single point with Bader charges (32 atoms, 6×6×6 k-mesh, spin-polarised): 1.9 min on 16 vCPUs (AMD EPYC)."]}}